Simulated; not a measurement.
{"reaction": "Ni(acac)2 + AlH3 → NiH(acac) + AlH2(acac)", "what": "Exchange of ligands in the gas: acac on Ni changes places with H on the Al of AlH3.", "abbreviations": {"acac": "acetylacetonate, C5H7O2"}, "about": "One reaction of two uncharged molecules in the gas. The first is a precursor for atomic layer or chemical vapour deposition, a fragment of one or the product of its earlier exchanges, and the other a co-reactant, etchant, by-product or radical that it may meet. Such reactions run where doses overlap, and are only analogues of those on a surface. The reaction was listed by rule, so the same pair may react faster in another way, and its molecules may never have been made. Each is taken as a monomer, though some, such as BH3 and many of Al's, dimerise. Formulas show which atoms are joined, and no multiple bonds.", "method": {"program": "PySCF 2.15.1, in Gaussian basis sets with density fitting. Elements beyond Kr have scalar-relativistic core potentials, and lighter ones no relativity.", "search": "The learned potential OrbMol-v2 searched each molecule's shapes, conformers and spins. It sought the path from random guesses with the bonds half made, and by drawing the free molecules together, and followed each saddle down on both sides. Isomers of one complex are taken to interconvert freely.", "structures": "The lowest few forms of each molecule and the lowest path's saddles were relaxed in ωB97X-D3(BJ), in def2-TZVP with def2-SVP on C and H. So were that path's intermediates, and the reactants' complex and the deepest one where the potential binds them by over 34 kJ/mol, in one whole spin. That functional also gave the harmonic vibrations (by finite differences), the dipoles, the Mayer bond orders and the Hirshfeld charges, whose free atoms are spherical, spin-restricted Hartree–Fock ones.", "energies": "Single points on those structures in def2-TZVPD, with no counterpoise correction. ωB97M-V is the main method, and each molecule has the spin that is lowest in it. Open shells are unrestricted, and so is a singlet saddle, pair's complex or molecule with a partly filled d shell, where ωB97X-D3(BJ) finds that lower. Those states were tested for stability only in that functional, from which the others start. The d⁰ molecules of Cr, Ru and Os were tested too, unless a doubt says otherwise, but are taken as open shells only where all four functionals prefer that by 8 kJ/mol or more, since exact exchange favours it. Other singlet molecules are restricted and untested. r²SCAN has no exact exchange, and usually puts barriers too low. Spin–orbit coupling is left out, but for the levels of free O, OH and halogen atoms, which are from separate first-order PBE0 runs in our DFT code.", "thermal_terms": "Ideal gases at 1 bar, of rigid rotors with unscaled harmonic vibrations, each in one conformer. The entropy of modes under about 100 cm⁻¹ is damped by Grimme's formula. All the methods share these terms.", "rates": "Transition-state theory from the free reactants over each saddle, with Eckart's tunnelling. That is in series with their meeting, as hard spheres 5 Å across, and with the products' parting, by detailed balance with such a meeting (or for a single product, with its falling apart at kT/h). They're forward rates, in the limit of high pressure, with any complex in a steady state. An error of 10 kJ/mol changes one eightfold at 300 °C. The shared entropies' error can be tenfold too, and isn't in the spread."}, "known_errors": ["Against measurements on small molecules, ωB97M-V missed three of our five marks. Its reaction enthalpies are off by 7 kJ/mol on average (8%) in 27 cases with no transition metal, which passed, and by 20 (24%) in 14 with one, which missed. Its 16 rates of abstraction are off threefold on average, which passed. Its 12 other rates are off twentyfold, and their changes between like cases by 106%, which missed. The worst are its only two of transition metals: Ti(NMe2)4 with NH3 is ten million times too slow, for no known reason, and Fe(CO)4 with H2, which changes spin, 20,000 times too fast. Its 20 activation energies are off by 7 kJ/mol (42%), which missed. In that order CCSD(T), which lacks that Ti case, is off by 6%, 16%, elevenfold, eightfold and 21%. Four more cases have no calculated rate. Nearly all the rates are of silanes and germanes, and none is of Mo, W, Ru, Rh or Ir, nor of an exchange between centres, a silylation, an addition to an oxo or a transfer of O.", "In 47 random cases with a rate, most of them small, a separate search from other random starts gave one over ten times higher in 1 (2%), by 300,000 times, and over ten times lower in 2.", "DFT refines only the potential's lowest saddle for a stage, unless that fails. "], "molecules": {"Ni(acac)2": {"spin": "triplet", "other_spins_over_it_kJ_mol": {"singlet": {"ωB97M-V": 2.5, "PW6B95-D3(BJ)": -3.7, "PBE0-D3(BJ)": 3.9, "r²SCAN-D4": -16.6}}, "reacting_bonds": ["Ni–O 1.93 Å, order 0.53; summed over that group's 2 donor atoms, 1.03"], "charges_e": ["Ni +0.42"], "dipole_D": 0.79, "symmetry_number": 2}, "AlH3": {"spin": "singlet", "reacting_bonds": ["Al–H 1.59 Å, order 0.95"], "charges_e": ["Al +0.49"], "dipole_D": 0.0, "symmetry_number": 6}, "NiH(acac)": {"spin": "triplet", "other_spins_over_it_kJ_mol": {"singlet, as one determinant that mixes spins (⟨S²⟩ is 0.60 in ωB97M-V), so the pure spin's gap can be twice this": {"ωB97M-V": 28.2, "PW6B95-D3(BJ)": 25.4, "PBE0-D3(BJ)": 30.5, "r²SCAN-D4": 25.6}}, "reacting_bonds": ["Ni–H 1.53 Å, order 0.98"], "charges_e": ["Ni +0.32"], "dipole_D": 3.61, "symmetry_number": 1}, "AlH2(acac)": {"spin": "singlet", "reacting_bonds": ["Al–O 1.84 Å, order 0.69; summed over that group's 2 donor atoms, 1.38"], "charges_e": ["Al +0.41"], "dipole_D": 5.37, "symmetry_number": 2}}, "reaction_enthalpy_at_298_K_kJ_mol": {"ωB97M-V": -88.5, "PW6B95-D3(BJ)": -89.5, "PBE0-D3(BJ)": -87.6, "r²SCAN-D4": -90.7, "range": "3.1 kJ/mol, 3% of their mean size", "signs": "agree"}, "of_which_zero_point_kJ_mol": 6.1, "reaction_entropy_at_298_K_J_mol_K": 22.4, "ωB97M-V_reaction_free_energy_at_1_bar_kJ_mol": {"100 °C": -97.6, "200 °C": -100.9, "300 °C": -104.4, "400 °C": -107.9}, "paths": [{"whole_spin": "triplet", "tries": 192, "path": "The lowest found. A lower one may exist.", "stages": [{"no_barrier": "On the potential the free reactants can fall together into an intermediate with both the old and the new bonds with no barrier. ωB97X-D3(BJ) single points at 25 places on that approach, from +4 to -160 kJ/mol over those molecules in their lowest spins, show none over 4 kJ/mol, though one between two of them wouldn't show, and that functional and basis tend to bind more than ωB97M-V does."}, {"saddle_between": "an intermediate with both the old and the new bonds and the products' complex, by descents on the potential, whose saddle is like this one", "imaginary_mode_cm-1": "77i", "enthalpy_over_the_free_reactants_at_298_K_kJ_mol": {"ωB97M-V": -146.9, "PW6B95-D3(BJ)": -152.6, "PBE0-D3(BJ)": -149.4, "r²SCAN-D4": -161.6, "range": "14.7 kJ/mol, 10% of their mean size", "signs": "agree"}, "of_which_zero_point_kJ_mol": 15.3, "entropy_at_298_K_J_mol_K": -173.1, "parting": ["Ni–O 2.09 Å, order 0.27", "Al–H 1.71 Å, order 0.58"], "forming": ["Ni–H 1.72 Å, order 0.41", "Al–O 1.79 Å, order 0.81; summed over that group's 2 donor atoms, 0.93"], "other_bonds_between_the_two": ["Ni–Al 2.41 Å, order 0.44", "Ni–H 1.76 Å, order 0.40"], "charge_on_the_first_reactants_atoms_e": 0.0, "spin_on_them": 1.81, "structure_Å": "Ni 0.00 0.00 0.00; C -4.05 0.00 -1.27; H -4.38 0.77 -0.56; H -4.81 -0.78 -1.35; H -3.92 0.49 -2.25; C -2.71 -0.53 -0.82; O -1.79 0.34 -0.70; C -2.56 -1.91 -0.59; H -3.43 -2.55 -0.73; C -1.35 -2.53 -0.23; C -1.30 -4.04 -0.09; H -0.96 -4.28 0.93; H -0.56 -4.44 -0.79; H -2.27 -4.51 -0.27; O -0.24 -1.93 -0.03; C 2.98 -2.29 0.66; H 3.42 -2.30 -0.35; H 3.62 -2.85 1.35; H 1.99 -2.77 0.58; C 2.77 -0.87 1.09; O 2.05 -0.13 0.37; C 3.39 -0.37 2.27; H 4.08 -1.02 2.81; C 3.21 0.92 2.74; C 4.00 1.42 3.92; H 3.31 1.74 4.71; H 4.69 0.67 4.31; H 4.57 2.31 3.61; O 2.39 1.79 2.25; Al 0.84 1.82 1.34; H 0.17 3.17 1.82; H 0.54 1.64 -0.31; H -0.12 0.44 1.66"}], "lowest_complexes_found": [{"what": "the products' complex", "enthalpy_over_the_free_reactants_at_298_K_kJ_mol": {"ωB97M-V": -179.1, "PW6B95-D3(BJ)": -180.8, "PBE0-D3(BJ)": -177.4, "r²SCAN-D4": -188.2, "range": "10.8 kJ/mol, 6% of their mean size", "signs": "agree"}, "entropy_at_298_K_J_mol_K": -153.8, "parting": ["Ni–O 3.41 Å, order 0.00", "Al–H 3.32 Å, order 0.02"], "forming": ["Ni–H 1.55 Å, order 0.90", "Al–O 1.83 Å, order 0.74; summed over that group's 2 donor atoms, 1.39"], "other_bonds_between_the_two": ["Ni–Al 2.69 Å, order 0.25", "Ni–H 1.69 Å, order 0.42", "O–Al 1.98 Å, order 0.39"], "charge_on_the_first_reactants_atoms_e": 0.09, "spin_on_them": 1.77}, {"what": "an intermediate with both the old and the new bonds", "enthalpy_over_the_free_reactants_at_298_K_kJ_mol": {"ωB97M-V": -152.2, "PW6B95-D3(BJ)": -151.0, "PBE0-D3(BJ)": -150.1, "r²SCAN-D4": -161.6, "range": "11.5 kJ/mol, 7% of their mean size", "signs": "agree"}, "entropy_at_298_K_J_mol_K": -156.1, "parting": ["Ni–O 2.03 Å, order 0.39; summed over that group's 2 donor atoms, 0.63", "Al–H 1.69 Å, order 0.60"], "forming": ["Ni–H 1.76 Å, order 0.39", "Al–O 1.85 Å, order 0.59"], "other_bonds_between_the_two": ["Ni–Al 2.69 Å, order 0.24"], "charge_on_the_first_reactants_atoms_e": 0.13, "spin_on_them": 1.93}]}], "rates": {"°C": [100, 200, 300, 400], "log10_rate_constant_cm3_per_molecule_and_s": {"ωB97M-V": [-9.4, -9.3, -9.3, -9.2], "PW6B95-D3(BJ)": [-9.4, -9.3, -9.3, -9.2], "PBE0-D3(BJ)": [-9.4, -9.3, -9.3, -9.2], "r²SCAN-D4": [-9.4, -9.3, -9.3, -9.2], "range": [0.0, 0.0, 0.0, 0.0]}, "ωB97M-V_log10_chance_per_collision": [0.0, 0.0, 0.0, 0.0], "ωB97M-V_limited_at_300_°C_by": "the reactants' meeting, so this is only a ceiling, and the need to line up can make the real rate far lower", "ωB97M-V_tunnelling_factor_at_the_highest_saddle": [1.0, 1.0, 1.0, 1.0]}, "doubts": ["Some of these results are doubtful; see the notes after them."], "notes_on_the_results": {"doubts": ["Ni(acac)2 is lower as a singlet in PW6B95-D3(BJ) (4 kJ/mol) and r²SCAN-D4 (17 kJ/mol), but every method's values are for the triplet.", "Its highest saddle lies below the free reactants in electronic energy, where transition-state theory overstates the rate."]}, "run_times": ["search over shapes, conformers and spins, with the learned potential OrbMol-v2 (29 atoms): 203 s on 16 vCPUs (AMD EPYC).", "ωB97X-D3(BJ) relaxations and vibrations, and single points in four functionals, in PySCF (29 atoms): 9,470 s on 16 vCPUs (AMD EPYC).", "search over shapes, conformers and spins, with the learned potential OrbMol-v2, 3 runs (4 to 17 atoms): 13 to 90 s each on 4 vCPUs (AMD EPYC, Intel Xeon).", "ωB97X-D3(BJ) relaxations and vibrations, and single points in four functionals, in PySCF (4 atoms): 15 s on 4 vCPUs (AMD EPYC).", "ωB97X-D3(BJ) relaxations and vibrations, and single points in four functionals, in PySCF, 2 runs (16 to 17 atoms): 460 to 4,792 s each on 8 vCPUs (AMD EPYC, Intel Xeon).", "search for a reaction's path, with the learned potential OrbMol-v2, 2 runs (33 atoms): 1,697 to 1,971 s each on 16 vCPUs (AMD EPYC).", "ωB97X-D3(BJ) single points along a path, in PySCF (33 atoms): 4,302 s on 32 vCPUs (AMD EPYC).", "ωB97X-D3(BJ) saddle search and vibrations, and single points in four functionals, in PySCF (33 atoms): 8,603 s on 32 vCPUs (AMD EPYC).", "ωB97X-D3(BJ) relaxation of a complex, its vibrations, and single points in four functionals, in PySCF, 3 runs (33 atoms): 7,155 to 11,779 s each on 32 vCPUs (AMD EPYC).", "ωB97X-V relaxation of a complex, its vibrations, and single points in four functionals, in PySCF (33 atoms): 22,058 s on 32 vCPUs (Intel Xeon)."]}